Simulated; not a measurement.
{"property": "local vibrational modes of a defect", "host": "β-Ga₂O₃", "formula": "Ga2O3", "defect": "an interstitial O", "symbol": "O_i", "charge": "-2", "space_group_of_the_host": "C2/m", "series": ["Local modes of an interstitial atom in β-Ga₂O₃", "Local modes of O_i in β-Ga₂O₃, by charge", "Local modes of O_i(-2) across hosts"], "method": "Every value is calculated by DFT, and not measured, in the plane-wave PAW program VASP 6.6.1, and is in the meta-GGA r²SCAN unless it's under another method's name. The cell has 170 sites, on the lattice of r²SCAN in our DFT code, with one mean-value k-point, a cutoff of 500 eV and the PAW files Ga_d_GW and O_GW_new. Its charge has a uniform background, and its forces no correction for that. Each run began with a rough one in PBEsol, from neutral atoms, whose mismatch in charge can set off a BRMIX warning there. The form and spin that it starts from were the lowest at this charge in HSE06, in a search of many sites, shapes and spins in our DFT code, on an earlier build, in which this charge is stable for some Fermi levels. That leaves out states whose carrier spreads into the host's bands. Such a search misses a lower form in about 4% of cases. r²SCAN relaxed that start, and moved the light atom (O#1) by ±0.02 Å along three axes. The other force constants began as the perfect supercell's in r²SCAN, with guessed springs for new bonds. Those that a local mode needs were then calculated, by further moves along it, until at least 95% of it lay along calculated moves. That analysis is by our own code. To compare methods, r²SCAN, the screened hybrid HSE06 and the GGAs PBEsol and RPBE were each set to relax the defect in a cell of 80 sites with one k-point, and to move one light atom there along its stiffest axis. All keep that one lattice. Each method's own would change its values. There is no dispersion term, spin–orbit coupling, temperature or zero-point expansion of the lattice.", "lab_check": "For modes of heavier atoms, r²SCAN passed a check against 45 measured lines in semiconductors, with none in an oxide. It found no mode for one. Its harmonic values of the rest were 2.0% off on average and 9% at worst, and its changes between defects in one host were 8% off, with the right sign in 269 of the 270 that were over 3%. HSE06 was about 2% off, and PBEsol and RPBE 3 to 4% too low. Over both H and heavier atoms, 45 isotope shifts were 4.6% off. Most of the measured lines were read in abstracts, reviews and tables, and no mode in a gap of the host's bands was among them.", "known_error": "Most defects' modes in such crystals differ by under 3% between this cell and a smaller one. But among those for which the smaller was given up, as here, they differed by up to 15%, and no cell larger than this one was tried. Harder PAW files at 950 eV changed 115 defects' modes by 0.5% on average and 7% at most. Moving every atom changed three defects' by at most 0.2%. A mode near a band's edge can count as local in one cell and not in another, and one can be missed if it's weakly localised, above all in a gap, or if it lies mostly on a displaced neighbour. Under 1,000 cm⁻¹ HSE06's values, which come from its forces, are now and then rough. ", "definitions": "A local mode here lies outside the perfect crystal's phonon bands (over 1% above their top, or in a gap and 2.5% clear of them), and has at least 30% of its kinetic energy on the light atoms and their neighbours. The defect's other atoms may have modes of their own, which are given apart, and only where they were calculated and lie over 2% above the bands. The point group is that of the atoms within about 3 Å of the defect, to 0.05 Å. Modes that it makes degenerate are given as one, at their mean, since the cell's shape and its k-points can split them, and can lower the point group too. Wavenumbers are harmonic unless they're called anharmonic, and are for each element's commonest isotope. Whether a mode shows in infrared absorption or Raman scattering isn't calculated. A light atom's force constants and own wavenumbers are with every other atom held, along its three principal axes, and aren't lines of a spectrum. Its quartiles are those of the wavenumbers among which its kinetic energy along that axis is shared once all atoms move. Inside the host's bands these are rough, since they rest mostly on the perfect crystal's force constants, and are no sharp lines. A small v is a vacancy.", "notes": ["It probably has at least one mode outside the host's bands that wasn't calculated, and so isn't listed.", "A smaller cell, of 80 sites, was tried first and given up. A light atom's bond came out 2.4% off the search's.", "RPBE has no values, as by our test it relaxed to another structure, or put the unpaired electrons elsewhere."], "structure_in_r²SCAN": {"shape": "One O lies between the sites, with 4 Ga at 2.01 to 2.16 Å and 3 O at 2.38 to 2.41 Å. Of the host's other atoms, these have drawn together: O–Ga from 3.30 to 2.14 Å.", "point_group": "Cs", "atoms_Å": {"O#1": "0.000 0.000 0.000", "Ga#2": "1.658 -0.008 1.140", "Ga#3": "-1.218 -1.411 -0.836", "Ga#4": "-1.227 1.437 -0.845", "Ga#5": "-1.245 0.009 1.767", "O#6": "-1.289 1.751 0.965", "O#7": "-1.311 -1.735 0.973", "O#8": "2.326 0.001 -0.611"}, "largest_force_left_eV/Å": 0.01}, "electrons_in_r²SCAN": {"net_spin_μB": 0, "least_gap_within_one_spin_at_the_k_point_eV": 2.67, "energies_of_other_net_spins_above_it_unrelaxed_with_80_sites_and_one_k_point_eV": {"2 μB": 3.53}}, "top_of_the_host's_phonon_bands_in_r²SCAN": "809 cm⁻¹, from the force constants of a perfect cell of 170 sites. Those lack the long-range field of the longest longitudinal optical waves, which may lie higher, or in a gap. Without that field a gap among the optical bands can also close, and a mode in it then isn't listed.", "light_atoms_in_r²SCAN": [{"atom": "O#1", "neighbours_Å": {"Ga#2": 2.012, "Ga#3": 2.043, "Ga#4": 2.07, "Ga#5": 2.161, "O#6": 2.378, "O#7": 2.382, "O#8": 2.405}, "principal_axes": [{"axis": "-0.99 -0.09 0.05", "force_constant_eV/Å²": 15.9, "own_wavenumber_cm⁻¹": 520, "quartiles_cm⁻¹": [380, 410, 690]}, {"axis": "-0.09 0.99 0.07", "force_constant_eV/Å²": 12.7, "own_wavenumber_cm⁻¹": 465, "quartiles_cm⁻¹": [310, 410, 570]}, {"axis": "-0.06 0.06 -1.00", "force_constant_eV/Å²": 9.47, "own_wavenumber_cm⁻¹": 401, "quartiles_cm⁻¹": [280, 330, 450]}]}], "own_wavenumber_of_O#1_along_its_stiffest_axis": {"by_method_with_80_sites_and_one_k_point_cm⁻¹": {"r²SCAN": 515, "HSE06": 520, "PBEsol": 493}, "methods'_range_as_%_of_their_mean": 5.2}, "bonds_by_method_with_80_sites_and_one_k_point_Å": {"mean from O#1 to Ga#2, Ga#3 and Ga#4": {"r²SCAN": 2.033, "HSE06": 2.042, "PBEsol": 2.035}}, "host_crystal": {"primitive_cell_Å": ["0.0000 3.0398 0.0000", "-1.3888 0.0000 5.6410", "6.1283 -1.5199 0.0022"], "supercell_matrices": {"170 sites": [[-2, -2, -1], [-4, 1, 0], [1, -1, -2]], "80 sites": [[-1, 1, -1], [2, 0, -1], [-3, -1, -1]]}}, "run_times": ["r²SCAN relaxation, force constants and local modes, in VASP, in the small cell (81 atoms): 3,498 s on 16 vCPUs (Intel Xeon).", "r²SCAN relaxation, force constants and local modes, in VASP, in the main cell (171 atoms): 6,112 s on 32 vCPUs (AMD EPYC).", "r²SCAN relaxation and displacements, in VASP, in the small cell (81 atoms): 1,371 s on 16 vCPUs (AMD EPYC).", "HSE06 relaxation and displacements, in VASP, in the small cell (81 atoms): 3,801 s on 32 vCPUs (AMD EPYC).", "PBEsol relaxation and displacements, in VASP, in the small cell (81 atoms): 618 s on 16 vCPUs (AMD EPYC).", "RPBE relaxation and displacements, in VASP, in the small cell (81 atoms): 892 s on 16 vCPUs (AMD EPYC).", "r²SCAN single point at another spin, in VASP, in the small cell (81 atoms): 220 s on 16 vCPUs (Intel Xeon)."]}